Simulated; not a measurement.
{"formula": "Ba4As2S", "space_group": "I-42d", "property": "effective masses", "method": {"name": "r²SCAN+rVV10 without spin–orbit coupling or phonons, as the bare bands' conductivity masses, averaged over each edge's carriers at 300 K", "program": "The DFT code and BoltzTraP2 26.3.1", "known_error": "In our tests against HSE06 with spin–orbit coupling, r²SCAN's mean masses were 8% off for the electrons of 12 semiconductors and 13% off for the holes of nine, which were mostly too light."}, "notes": ["A carrier's mass is the harmonic mean over directions.", "The distance to the next band is the least at one k-point, among the states within 0.1 eV of the edge.", "Coordinates of k are in the reciprocal axes of the conventional cell.", "The remaining notes are on the crystal's structure and ground state.", "The gap in r²SCAN+rVV10 is typically 20 to 30% too narrow, by our tests."], "caution": "Some of these results are doubtful; see the notes after them.", "structure": {"cell": {"a": 9.819, "c": 9.806}, "sites": [["Ba", "16e", 0.0692, 0.1837, 0.3083], ["As", "8d", 0.3729, 0.25, 0.125], ["S", "4a", 0, 0, 0]], "relaxed_in": "r²SCAN+rVV10", "starting_structure": "a guess, made by putting other elements into another crystal's structure, and relaxing or resizing it with learned potentials"}, "values": {"electron_mass_mₑ": 0.64, "electron_masses_by_direction_mₑ": {"in the ab plane": 0.7, "along c": 0.54}, "electron_density_of_states_mass_mₑ": 0.99, "effective_density_of_conduction_states_at_300_K_per_cm3": 2.5e+19, "conduction_bottom_at": "Γ", "distance_to_the_next_conduction_band_eV": 0.0, "hole_mass_mₑ": 0.98, "hole_masses_by_direction_mₑ": {"in the ab plane": 0.97, "along c": 0.99}, "hole_density_of_states_mass_mₑ": 2.7, "effective_density_of_valence_states_at_300_K_per_cm3": 1.1e+20, "valence_top_at": "near k = (0.4, 0, 0)", "distance_to_the_next_valence_band_eV": 0.0}, "ground_state": {"method": "r²SCAN+rVV10", "program": "dft", "energy_above_hull_meV_per_atom": 0, "magnetic_order": "none"}, "notes_on_the_results": {"notes": ["With spin–orbit coupling the valence top is at Γ, so the holes' masses may differ from these."]}, "run_times": {"this_property": ["r²SCAN+rVV10 single point with band energies, 2 runs (14 atoms, 3×3×3 k-mesh): 13 s (bands at 1 k-point) and 19 s (bands at 18 k-points) on 4 vCPUs (AMD EPYC).", "r²SCAN+rVV10 single point with band energies, 5 runs (14 atoms, 3×3×3 k-mesh): from 30 s (bands at 112 k-points) to 55 s (bands at 320 k-points) on 16 vCPUs (AMD EPYC), summing to 3.7 min.", "BoltzTraP2, band interpolation and Boltzmann transport (14 atoms, 8 bands, 580 irreducible k-points): 10 s on 4 vCPUs (AMD EPYC).", "Together these used 61 vCPU-minutes."]}}